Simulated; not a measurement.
{"material": "P6₃/mmc Ru(10-11) on I4₁/amd BaCu₂O₂(112)", "family": "metals on semiconductors and insulators", "design": {"substrate": "BaCu2O2", "film": "Ru", "fit": 1}, "method": "One abrupt interface between two stoichiometric slabs in vacuum, at 0 K, with the film strained to the substrate. Indices are on the axes of each space group's standard setting. Each crystal was relaxed beforehand in r²SCAN+rVV10 in VASP. The learned potential PET-MAD ranked its faces and endings, and with D3 chose the arrangement, and but for magnetic metals and some other magnets set the film's thinning and inner displacements and each slab's far face, which DFT holds as they are. r²SCAN+rVV10 in our DFT code (PAW, 480 eV, dipole correction) relaxed up to 6 Å on each side of the interface, and the same atoms of each slab alone, for up to three pairs of endings. The values are those of the pair with the highest work of separation less the cost of its two cuts, which is the potential's less what the bare slabs gain in DFT. Band edges are those of the unstrained bulk crystals in HSE06, plus any spin–orbit shift from r²SCAN in VASP, lined up by the atoms' potentials in each slab's middle, and followed to the interface along any field there.", "check_against_measurements": {"summary": "The barriers were compared with published measurements on 249 pairs, whatever face was measured and with a pair's two barriers related by its measured gap, and were 0.45 eV off for electrons and 0.53 for holes (root mean square), with the largest misses on wide gaps. Their differences between two substrates under one metal beat predicting none, though for electrons only narrowly without the gaps of over 5 eV, but those between two metals on one substrate didn't: they were 0.44 eV off against 0.38, though 70% of those measured at 0.2 eV or more had the right sign. The works were compared with those of 62 pairs, mostly from liquid drops on ceramics or glass and then raised by 28% (the median by which the solid metals' calculated surface energies exceed their liquids' measured surface tensions), and were 0.76 J/m² too high on average, most of all on nitrides, SiC and diamond, and their differences were worse than predicting none (1.04 against 0.54 J/m²). The dipole is unchecked. Where two metals' barriers were calculated to differ by 0.65 eV or more, the measured difference was typically a third of that, so a ranking of metals is the calculation's, and may not hold in real contacts. The 25 electron barriers that were calculated at 0.6 eV or less, with 1.5 eV or more for holes, were 0.5 eV too low on average. About a fifth of the library was added after this comparison: most of its magnets, ordered alloys and semimetals, every crystal of over 24 atoms, and those with Pr, Nd or a noble gas. Eleven electron barriers with those metals, seven of them Cr's, were then 0.77 eV off, or 0.43 without Cr on BN, which was 2.2 eV too low. Three more were stopped unfinished.", "properties": {"electron barrier": {"bar": "missed, with an error in a change of substrate of 0.63 eV, against a bar of 0.40 and 1.31 for predicting no change", "least_change_taken_as_resolved": "0.65 eV"}, "hole barrier": {"bar": "missed, with an error in a change of substrate of 0.80 eV, against a bar of 0.40 and 1.71 for predicting no change", "least_change_taken_as_resolved": "0.8 eV"}}, "failed": {"a barrier's change between two metals on one substrate": "an error of 0.44 eV, against a bar of 0.40 and 0.38 for predicting no change", "work of separation": "an error in a change of 1.04 J/m², against a bar of 0.45 and 0.54 for predicting no change"}}, "known_limit": "Against measurements of liquid metals on crystals with a gap, this method's works of separation did worse than predicting no change. They are those of ideal, clean faces, and can be many times the measured ones, above all on diamond, SiC and nitrides. Our DFT code often warns that a k-mesh, which is shifted off Γ, lacks the crystal's symmetry. For 107 bulk crystals with that warning, the HSE06 gaps were within 0.1 eV of VASP's. Its effect on the slabs is untested.", "warnings": ["Nothing tests how far the two crystals would react in time, or whether this interface could be grown. Other faces, endings or oxygen contents can give very different values."], "caution": "Some of these results are doubtful; see the notes after them.", "substrate": {"formula": "BaCu2O2", "space_group": "I4_1/amd", "lattice_lengths_A": [5.693, 5.693, 10.027], "face": "(112)", "cells_in_the_ending": 1, "outer_planes_before_relaxing": "CuO₂, Ba₂Cu₂ at 1.6 Å (the cut goes through a plane of Cu₂O₄, and leaves it partly filled, with CuO₂)", "on_the_relaxed_bare_face": "each element's outermost atom lies at a depth of 0.0 Å for O, 0.7 Å for Ba and 0.9 Å for Cu", "hse06_gap_eV": 2.58, "r2scan_rvv10_gap_without_spin_orbit_coupling_eV": 1.58, "spin_orbit_coupling_included": true, "bare_ionisation_energy_eV": 4.83, "bare_electron_affinity_eV": 2.25}, "film": {"formula": "Ru", "space_group": "P6_3/mmc", "lattice_lengths_A": [2.699, 2.699, 4.267], "face": "(10-11)", "cells_in_the_ending": 1, "outer_planes_before_relaxing": "Ru, Ru at 0.3 Å, Ru at 2.1 Å, Ru at 2.4 Å", "note": "The lattice lengths are the unstrained crystal's, and the bare levels the strained film's.", "bare_work_function_eV": 5.06}, "fit": "4 cells of Ru(10-11) on 1 of BaCu₂O₂(112), with [01-1-1] along [11-1], in 51.8 Å² and 108 atoms; the film is strained by +3.6% and −4.9% in the plane and +0.6% along its normal", "values": {"electron_barrier_eV": 0.93, "hole_barrier_eV": 1.65, "work_of_separation_J_per_m2": 2.33, "shortest_distance_across_A": 1.96, "interface_dipole_eV": 1.88}, "standard_errors": {}, "definitions": {"electron_barrier_eV": "The substrate's conduction edge less the Fermi level.", "hole_barrier_eV": "The Fermi level less the substrate's valence edge.", "work_of_separation_J_per_m2": "The energy to part the interface into two relaxed slabs, with the film still strained.", "shortest_distance_across_A": "The shortest distance between an atom of the substrate and one of the film.", "interface_dipole_eV": "How far joining raises the film's levels against the substrate's, from where a common vacuum level puts them."}, "search": ["the learned potential PET-MAD, with D3's dispersion, relaxed 32 placings, and has a work of separation of 2.44 J/m² for this one", "BaCu₂O₂ ends, before relaxing and in one cell of its face, in CuO₂, Ba₂Cu₂ at 1.6 Å (the cut goes through a plane of Cu₂O₄, and leaves it partly filled, with CuO₂)", "Ru ends, before relaxing and in one cell of its face, in Ru, Ru at 0.3 Å, Ru at 2.1 Å, Ru at 2.4 Å"], "other_endings": [], "bonding": "shortest distance across 1.96 Å (Ru–O, the film's atom first); contacts within 1.17 times their covalent radii and 0.7 Å of both atoms' shortest: Ru–O 7.7 per nm² at 1.96–2.01 Å, Ru–Cu 19.3 per nm² at 2.53–3.04 Å, Ru–Ba 3.9 per nm² at 3.39–3.43 Å", "structure": {"cell_A": [[6.429, 0.0, 0.0], [0.0, 8.051, 0.0], [0.0, 0.0, 44.8]], "symbols": "O Cu O Ba Ba Cu Cu O O Cu Cu O O Ba Ba Cu Cu O O Cu Cu O O Ba Ba Cu Cu O O Cu Cu O O Ba Ba Cu Cu O O Cu Cu O O Ba Ba Cu Cu O O Cu Cu O O Ba Ba Cu Cu O Cu O Ru Ru Ru Ru Ru Ru Ru Ru Ru Ru Ru Ru Ru Ru Ru Ru Ru Ru Ru Ru Ru Ru Ru Ru Ru Ru Ru Ru Ru Ru Ru Ru Ru Ru Ru Ru Ru Ru Ru Ru Ru Ru Ru Ru Ru Ru Ru Ru", "substrate_atoms": 60, "positions_from_the_learned_potential_A": [[5.76, 6.01, 7.43], [0.6, 4.77, 7.29], [2.1, 3.77, 7.35], [3.59, 5.54, 8.45], [0.25, 7.87, 8.72], [6.06, 3.55, 9.02], [1.83, 2.73, 8.76], [1.63, 1.83, 10.33], [4.84, 3.99, 10.36], [3.14, 0.82, 10.35], [6.22, 5.23, 10.74], [4.72, 7.98, 10.32], [1.45, 6.06, 10.4], [5.96, 1.96, 11.88], [2.74, 4.03, 11.85], [1.25, 7.08, 11.89], [4.45, 6.96, 11.83], [4.12, 6.04, 13.39], [0.9, -0.0, 13.39], [5.65, 5.03, 13.46], [2.43, 1.01, 13.46], [0.74, 4.03, 13.52], [3.96, 2.01, 13.52], [2.08, 6.04, 15.03], [5.3, -0.0, 15.03], [3.69, 3.02, 15.03], [0.48, 3.02, 15.03], [0.21, 2.01, 16.53], [3.42, 4.03, 16.53], [1.74, 1.01, 16.6], [4.95, 5.03, 16.6], [3.26, -0.0, 16.66], [0.05, 6.04, 16.66], [4.6, 2.01, 18.16], [1.39, 4.03, 18.16], [6.21, 7.04, 18.16], [3.0, 7.04, 18.16], [2.73, 6.04, 19.67], [5.94, -0.0, 19.67], [4.26, 5.03, 19.73], [1.04, 1.01, 19.73], [5.78, 4.03, 19.8], [2.57, 2.01, 19.8], [0.68, 6.01, 21.4], [3.89, 7.96, 21.3], [2.4, 3.07, 21.27], [5.52, 2.96, 21.22], [5.25, 1.86, 22.62], [2.13, 4.11, 22.73], [0.39, 0.95, 22.7], [3.66, 5.08, 22.97], [1.83, 7.93, 22.99], [5.16, 6.08, 23.24], [3.23, 1.8, 24.28], [6.39, 3.8, 24.3], [5.44, 6.6, 25.16], [3.05, 6.11, 25.1], [5.4, 1.56, 25.55], [1.2, 7.6, 24.79], [1.91, 3.33, 25.76], [5.02, 4.33, 37.51], [2.39, 3.93, 37.25], [1.92, 2.0, 35.55], [4.1, 3.62, 35.26], [2.07, 3.72, 33.49], [4.24, 5.34, 33.17], [3.8, 3.43, 31.46], [1.15, 3.02, 31.15], [3.95, 5.15, 29.38], [2.92, 2.73, 29.08], [0.89, 2.85, 27.41], [3.05, 4.41, 26.99], [3.41, 6.34, 37.51], [0.79, 5.94, 37.25], [0.32, 4.01, 35.55], [2.49, 5.63, 35.26], [0.46, 5.73, 33.49], [2.63, 7.35, 33.17], [2.2, 5.44, 31.45], [5.98, 5.05, 31.13], [2.33, 7.15, 29.37], [1.3, 4.76, 29.09], [5.64, 4.86, 27.4], [1.36, 6.44, 27.05], [1.81, 0.3, 37.51], [5.61, 7.96, 37.25], [5.14, 6.02, 35.55], [0.88, 7.64, 35.26], [5.28, 7.74, 33.49], [1.02, 1.31, 33.17], [0.59, 7.45, 31.45], [4.36, 7.06, 31.14], [0.73, 1.12, 29.34], [6.12, 6.79, 29.05], [4.01, 6.82, 27.35], [6.27, 0.4, 26.9], [0.2, 2.31, 37.51], [4.0, 1.92, 37.25], [3.53, 8.04, 35.55], [5.71, 1.61, 35.26], [3.68, 1.71, 33.49], [5.84, 3.33, 33.17], [5.42, 1.41, 31.45], [2.76, 1.02, 31.11], [5.57, 3.14, 29.41], [4.51, 0.72, 29.07], [2.44, 0.76, 27.4], [4.69, 2.47, 27.14]], "relaxed_positions_A": [[5.76, 6.01, 7.43], [0.6, 4.77, 7.29], [2.1, 3.77, 7.35], [3.59, 5.54, 8.45], [0.25, 7.87, 8.72], [6.06, 3.55, 9.02], [1.83, 2.73, 8.76], [1.63, 1.83, 10.33], [4.84, 3.99, 10.36], [3.14, 0.82, 10.35], [6.22, 5.23, 10.74], [4.72, 7.98, 10.32], [1.45, 6.06, 10.4], [5.96, 1.96, 11.88], [2.74, 4.03, 11.85], [1.25, 7.08, 11.89], [4.45, 6.96, 11.83], [4.12, 6.04, 13.39], [0.9, 0.0, 13.39], [5.65, 5.03, 13.46], [2.43, 1.01, 13.46], [0.74, 4.03, 13.52], [3.96, 2.01, 13.52], [2.08, 6.04, 15.03], [5.3, 0.0, 15.03], [3.69, 3.02, 15.03], [0.48, 3.02, 15.03], [0.21, 2.01, 16.53], [3.42, 4.03, 16.53], [1.74, 1.01, 16.6], [4.95, 5.03, 16.6], [3.26, 0.0, 16.66], [0.05, 6.04, 16.66], [4.6, 2.01, 18.16], [1.39, 4.03, 18.16], [6.21, 7.04, 18.16], [3.0, 7.04, 18.16], [2.73, 6.04, 19.67], [5.94, 0.0, 19.67], [4.26, 5.03, 19.73], [1.04, 1.01, 19.73], [5.78, 4.03, 19.8], [2.57, 2.01, 19.8], [0.68, 6.01, 21.41], [3.9, 7.95, 21.31], [2.41, 3.07, 21.26], [5.53, 2.95, 21.21], [5.28, 1.85, 22.6], [2.16, 4.12, 22.73], [0.4, 0.91, 22.73], [3.67, 5.09, 22.98], [1.85, 7.92, 23.02], [5.16, 6.09, 23.25], [3.27, 1.82, 24.25], [6.43, 3.79, 24.28], [5.47, 6.6, 25.2], [3.07, 6.14, 25.11], [5.4, 1.6, 25.57], [1.22, 7.65, 24.85], [1.91, 3.29, 25.77], [5.01, 4.32, 37.53], [2.38, 3.93, 37.27], [1.91, 1.99, 35.57], [4.08, 3.61, 35.28], [2.05, 3.71, 33.5], [4.22, 5.33, 33.19], [3.81, 3.43, 31.48], [1.15, 3.04, 31.17], [3.95, 5.15, 29.4], [2.89, 2.72, 29.09], [0.9, 2.87, 27.43], [3.04, 4.42, 26.99], [3.4, 6.33, 37.53], [0.77, 5.94, 37.27], [0.3, 4.01, 35.57], [2.48, 5.63, 35.28], [0.45, 5.73, 33.5], [2.61, 7.35, 33.19], [2.2, 5.44, 31.47], [5.96, 5.05, 31.14], [2.33, 7.15, 29.38], [1.25, 4.75, 29.1], [5.63, 4.85, 27.4], [1.38, 6.44, 27.08], [1.79, 0.3, 37.53], [5.59, 7.95, 37.27], [5.12, 6.02, 35.57], [0.87, 7.64, 35.28], [5.27, 7.74, 33.5], [1.0, 1.31, 33.19], [0.59, 7.45, 31.47], [4.33, 7.05, 31.14], [0.72, 1.12, 29.37], [6.11, 6.79, 29.06], [4.0, 6.82, 27.37], [6.25, 0.42, 26.95], [0.18, 2.31, 37.53], [3.98, 1.91, 37.27], [3.51, 8.03, 35.57], [5.69, 1.6, 35.28], [3.66, 1.7, 33.5], [5.83, 3.32, 33.19], [5.42, 1.41, 31.47], [2.74, 1.02, 31.13], [5.56, 3.14, 29.44], [4.5, 0.73, 29.08], [2.41, 0.76, 27.39], [4.68, 2.48, 27.16]], "largest_force_eV_per_A": 0.027}, "notes_on_the_results": {"warnings": ["BaCu₂O₂'s bare levels, and so the dipole, are those of its partly filled plane, and may be far from a real surface's. So may the line-up, where the crystals hardly bond.", "The joined cell has rearranged, moving an atom of Cu in BaCu₂O₂ by 2.4 Å, and another search could end elsewhere.", "The crystals have begun to react or mix, and the values include that. These atoms have lost at least half of their shortest bonds to their own crystal, and are bonded to the other: 3 Cu of BaCu₂O₂ (from O to Ru) and 2 O of BaCu₂O₂ (from Cu to Ru).", "Alone, the slab of BaCu₂O₂ has rearranged, moving an atom of O by 3.6 Å. Its bare levels are that slab's, and the work is measured against it."]}, "run_times": ["structure search with the learned potential PET-MAD and D3 (108 atoms): 233 s on 16 vCPUs (Intel Xeon).", "r²SCAN+rVV10 potentials and edges of a bulk crystal in our DFT code (10 atoms): 6 s on 16 vCPUs (AMD EPYC).", "HSE06 band edges of a bulk crystal in our DFT code (10 atoms): 7 s on 16 vCPUs (AMD EPYC).", "r²SCAN+rVV10 relaxation of a slab in our DFT code, 3 runs (48 to 108 atoms): 34 to 440 s each on 16 vCPUs (Intel Xeon).", "r²SCAN+rVV10 single point of a slab in our DFT code, 3 runs (48 to 108 atoms): 69 to 377 s each on 16 vCPUs (Intel Xeon)."]}